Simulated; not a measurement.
{"formula": "Rb4MoF10", "space_group": "Cm", "property": "orbital make-up of the electronic states", "method": {"name": "r²SCAN, with Löwdin's projections of the states", "program": "our DFT code", "known_error": "In our tests on 61 crystals, our DFT code and VASP agreed within 0.05 eV on a centre and 1 point on a share nine times in ten, but another choice of orbitals often changes a share by 10 to 60% of itself, and typically moves a centre by 0.1 eV, or by 0.3 for an early metal's d and 0.7 for a metal's p."}, "notes": ["Our DFT code projects the states on free atoms' orbitals, made orthogonal by Löwdin's method, and our own script averages over energy, so counts and shares are approximate.", "A shell's centre is the mean energy of the middle 80% of its filled states, over all its element's atoms, and its marks are the means around their 10% and 90% points. Its count includes its share of the bonds, so a formally empty shell has one too.", "What a shell has below the lowest energy that is counted, as in the 2s bands of N, O and F, is left out, so its count can be short.", "Energies are from the valence-band top, and states are counted down to −12 eV, or −17 for Rb 4p. A shell may have gaps between its marks, so its centre is a mean and needn't be a level. Weight in a distant band can pull a mark far out, and the centre too.", "The shares of the highest filled and the lowest empty state are means over any states that are degenerate with them. Those within 0.3 eV can differ, since a flatter band nearby can outweigh that state.", "The rest of the states lies in shells that aren't named, such as most elements' outer s, or in no orbital, as between the atoms. Most metals' empty p shells aren't projected on, so their neighbours' counts and shares take in part of that weight.", "These states are calculated without spin–orbit coupling, which would split Rb 4p.", "The remaining notes are on the crystal's structure and ground state.", "The gap of a halide in r²SCAN is typically 25 to 35% too narrow, by our tests."], "structure": {"cell": {"a": 12.6, "b": 6.634, "c": 9.016, "beta": 129.89}, "sites": [["Rb", "2a", 0, 0, 0], ["Rb", "2a", 0.1408, 0, 0.5634], ["Rb", "2a", 0.3732, 0, 0.1652], ["Rb", "2a", 0.7671, 0, 0.4277], ["Mo", "2a", 0.5432, 0, 0.7456], ["F", "2a", 0.6299, 0, 0.0121], ["F", "2a", 0.6881, 0, 0.7306], ["F", "4b", 0.0661, 0.241, 0.2762], ["F", "4b", 0.139, 0.2391, 0.8508], ["F", "4b", 0.4124, 0.172, 0.7341], ["F", "4b", 0.458, 0.1725, 0.5201]], "relaxed_in": "r²SCAN", "starting_structure": "a guess, made by putting other elements into another crystal's structure, and relaxing or resizing it with learned potentials"}, "values": {"filled_shells": {"Rb 4p": {"electrons_per_atom": 6.0, "centre_eV": -7.92, "lower_mark_eV": -8.2, "upper_mark_eV": -7.6}, "Mo 4d": {"electrons_per_atom": 2.9, "centre_eV": -6.08, "lower_mark_eV": -6.4, "upper_mark_eV": -5.7}, "F 2p": {"electrons_per_atom": 5.6, "centre_eV": -2.92, "lower_mark_eV": -5.8, "upper_mark_eV": -0.2}}, "shares_within_0.3_eV_of_the_valence_band_top_percent": {"F 2p": 96, "the rest": 4}, "shares_within_0.3_eV_of_the_conduction_band_bottom_percent": {"Mo 4d": 65, "F 2p": 30, "the rest": 5}, "shares_of_the_highest_filled_state_percent": {"F 2p": 98, "the rest": 2}, "shares_of_the_lowest_empty_state_percent": {"Mo 4d": 66, "F 2p": 29, "the rest": 6}}, "ground_state": {"method": "r²SCAN", "program": "our DFT code", "energy_above_hull_meV_per_atom": 5, "magnetic_order": "none"}, "notes_on_the_results": {"notes": ["The highest energy at which Rb 4p holds most of the states is −7.65 eV, and the next band begins 1.20 eV above that.", "The remaining notes are on the crystal's structure and ground state.", "The crystal's relaxation began in space group P1 with 15 atoms in the primitive cell, and ended within 0.03 Å of the higher symmetry of space group Cm."]}, "run_times": {"this_property": ["Our DFT code, r²SCAN single point with density of states (15 atoms, 80 k-points, 720-point k-mesh for the density of states): 2.2 min on 16 vCPUs (Intel Xeon)."]}}